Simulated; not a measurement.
{"series": "Selective deposition: each precursor on a layer of benzotriazole on amorphous SiO₂ with 4.1 OH per nm²", "what_changes": "the precursor", "about": "These values are gathered from the members' own records, and the series may have further members that aren't given here. A pair of members is compared in the methods that have both. The methods disagree on it if two put it in opposite orders, each by more than any stated margin, and it's otherwise too close to tell if one is within that margin. Signs are counted likewise. A percentage is null where the mean size is within the margin. Agreement between methods doesn't show that they're right.", "quantities": [{"quantity": "the whole precursor's adsorption energy on the full layer, in eV", "methods_and_checks": ["Plane-wave PAW DFT on slabs in the DFT code. Learned potentials proposed the structures, r²SCAN+rVV10 converged them, and any other method is a single point on those. Energies have no zero-point terms. Each member has the fastest of its searched reactions, by transition-state theory at 250 °C and 10 Pa, so the sort can change along the series. A product can fall back until its by-product leaves, or until a further step uses it up, which is assumed to take a second. An H atom that splits off an arriving molecule on a metal is assumed not to return. The layer is one packing in a small periodic cell, on an ideal slab, and a missing molecule repeats in every cell. A real layer has a range of gaps, and boundaries and dirt, and can spread aside to make room. A co-reactant can also change it, as by hydrolysing a silane's remaining ligands. So these numbers don't say whether a real film grows. No barrier in a layer has been checked against a measurement. Forty cases on layers were searched again, from another seed and with twice the effort. In r²SCAN+rVV10, 76 bound states moved by 0.06 eV on average (5% of the binding), and three were lower by 0.2 to 0.9 eV. 126 reactions' tops moved by 0.15 eV (13% of their mean distance from the gas's level): 12 were lower by 0.2 to 1.3 eV, and 14 higher by 0.2 to 1.0. So the fastest rate at 250 °C moved over a hundredfold on 17 of 75 faces. Both searches share their potentials and their rules for sites, and can miss the same path. These are calculated steps on ideal slabs, and no forecast of whether or where a film grows, even where the methods agree. A rule that we built on such steps called 22 of 50 published cases of selective deposition rightly (44%), where always saying “no selectivity” gets 25."], "members": [{"member": "HfCl₄ [hafnium tetrachloride]", "r²SCAN+rVV10": -1.13, "rev-vdW-DF2": -0.91, "optB88-vdW": -1.17, "HSE06-D3(BJ)": -1.18, "ωB97M-V": -1.22}, {"member": "HfCp(NMe₂)₃ [(cyclopentadienyl)tris(dimethylamido)hafnium]", "r²SCAN+rVV10": -0.98, "rev-vdW-DF2": -0.91, "optB88-vdW": -1.36, "HSE06-D3(BJ)": -1.08, "ωB97M-V": -1.13}, {"member": "Mo(CO)₆ [hexacarbonylmolybdenum]", "r²SCAN+rVV10": -0.69, "optB88-vdW": -0.93, "HSE06-D3(BJ)": -0.78, "ωB97M-V": -0.78}, {"member": "MoCl₅ [molybdenum pentachloride]", "r²SCAN+rVV10": -0.97, "rev-vdW-DF2": -0.78, "optB88-vdW": -1.05, "HSE06-D3(BJ)": -1.04}, {"member": "MoO₂Cl₂ [dichlorodioxomolybdenum]", "r²SCAN+rVV10": -1.12, "rev-vdW-DF2": -0.93, "optB88-vdW": -1.14, "HSE06-D3(BJ)": -1.2, "ωB97M-V": -1.04}, {"member": "RuO₄ [ruthenium tetroxide]", "r²SCAN+rVV10": -0.64, "rev-vdW-DF2": -0.51, "optB88-vdW": -0.73, "HSE06-D3(BJ)": -0.69}]}, {"quantity": "the energy of the fastest reaction's top on the full layer, from the reactants, in eV"}, {"quantity": "the whole precursor's adsorption energy on the layer with one molecule missing, in eV", "methods_and_checks": ["Plane-wave PAW DFT on slabs in the DFT code. Learned potentials proposed the structures, r²SCAN+rVV10 converged them, and any other method is a single point on those. Energies have no zero-point terms. Each member has the fastest of its searched reactions, by transition-state theory at 250 °C and 10 Pa, so the sort can change along the series. A product can fall back until its by-product leaves, or until a further step uses it up, which is assumed to take a second. An H atom that splits off an arriving molecule on a metal is assumed not to return. The layer is one packing in a small periodic cell, on an ideal slab, and a missing molecule repeats in every cell. A real layer has a range of gaps, and boundaries and dirt, and can spread aside to make room. A co-reactant can also change it, as by hydrolysing a silane's remaining ligands. So these numbers don't say whether a real film grows. No barrier in a layer has been checked against a measurement. Forty cases on layers were searched again, from another seed and with twice the effort. In r²SCAN+rVV10, 76 bound states moved by 0.06 eV on average (5% of the binding), and three were lower by 0.2 to 0.9 eV. 126 reactions' tops moved by 0.15 eV (13% of their mean distance from the gas's level): 12 were lower by 0.2 to 1.3 eV, and 14 higher by 0.2 to 1.0. So the fastest rate at 250 °C moved over a hundredfold on 17 of 75 faces. Both searches share their potentials and their rules for sites, and can miss the same path. These are calculated steps on ideal slabs, and no forecast of whether or where a film grows, even where the methods agree. A rule that we built on such steps called 22 of 50 published cases of selective deposition rightly (44%), where always saying “no selectivity” gets 25."], "members": [{"member": "HfCl₄ [hafnium tetrachloride]", "r²SCAN+rVV10": -1.45, "rev-vdW-DF2": -1.15, "optB88-vdW": -1.38, "HSE06-D3(BJ)": -1.42, "ωB97M-V": -1.56}, {"member": "HfCp(NMe₂)₃ [(cyclopentadienyl)tris(dimethylamido)hafnium]", "r²SCAN+rVV10": -0.96, "rev-vdW-DF2": -0.87, "optB88-vdW": -1.25, "HSE06-D3(BJ)": -1.01, "ωB97M-V": -1.1}, {"member": "Mo(CO)₆ [hexacarbonylmolybdenum]", "rev-vdW-DF2": -0.5, "optB88-vdW": -0.77, "HSE06-D3(BJ)": -0.66, "ωB97M-V": -0.63}, {"member": "MoCl₅ [molybdenum pentachloride]", "r²SCAN+rVV10": -0.99, "rev-vdW-DF2": -0.84, "optB88-vdW": -1.09, "HSE06-D3(BJ)": -1.01}, {"member": "MoO₂Cl₂ [dichlorodioxomolybdenum]", "note": "The full layer's own pose binds less well without the missing molecule.", "r²SCAN+rVV10": -0.85, "rev-vdW-DF2": -0.6, "optB88-vdW": -0.79, "HSE06-D3(BJ)": -0.82, "ωB97M-V": -0.93}, {"member": "RuO₄ [ruthenium tetroxide]", "r²SCAN+rVV10": -0.49, "rev-vdW-DF2": -0.39, "optB88-vdW": -0.57, "HSE06-D3(BJ)": -0.54}]}, {"quantity": "the energy of the fastest reaction's top on the layer with one molecule missing, from the reactants, in eV"}]}